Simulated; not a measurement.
{"formula": "ThPtAl4Ge2", "space_group": "R-3m", "property": "orbital make-up of the electronic states", "method": {"name": "r²SCAN, with Löwdin's projections of the states", "program": "our DFT code", "known_error": "In our tests on 61 crystals, our DFT code and VASP agreed within 0.05 eV on a centre and 1 point on a share nine times in ten, but another choice of orbitals often changes a share by 10 to 60% of itself, and typically moves a centre by 0.1 eV, or by 0.3 for an early metal's d and 0.7 for a metal's p."}, "notes": ["Our DFT code projects the states on free atoms' orbitals, made orthogonal by Löwdin's method, and our own script averages over energy, so counts and shares are approximate.", "A shell's centre is the mean energy of the middle 80% of its filled states, over all its element's atoms, and its marks are the means around their 10% and 90% points. Its count includes its share of the bonds, so a formally empty shell has one too.", "Energies are from the Fermi level, and states are counted down to −12 eV, or −17 for Th 6d, Al 3p, Ge 4s and Ge 4p. A shell may have gaps between its marks, so its centre is a mean and needn't be a level. Weight in a distant band can pull a mark far out, and the centre too.", "Densities of states are of both spins, and are converged to about 5%, except beside narrow peaks and in dips. Those at the Fermi level are averaged over about 0.1 eV, so beside a steep edge they take in its tail.", "The rest of the states lies in shells that aren't named, such as most elements' outer s, or in no orbital, as between the atoms. Most metals' empty p shells aren't projected on, so their neighbours' counts and shares take in part of that weight.", "The d shell of Th is wide enough to take in part of the neighbours' states, so its weight in the filled states and at the Fermi level can be too high.", "The f shell of Th is empty in the free atom, so its count is mixed in from other states, and its weight in the filled states and at the Fermi level depends much on the projection.", "These states are calculated without spin–orbit coupling, which would split Pt 5d, Th 5f and Th 6d."], "values": {"filled_shells": {"Th 6d": {"electrons_per_atom": 2.7, "centre_eV": -3.1, "lower_mark_eV": -8.2, "upper_mark_eV": -0.6}, "Th 5f": {"electrons_per_atom": 0.5, "centre_eV": -1.94, "lower_mark_eV": -5.3, "upper_mark_eV": -0.3}, "Pt 5d": {"electrons_per_atom": 9.0, "centre_eV": -4.89, "lower_mark_eV": -6.3, "upper_mark_eV": -3.2}, "Al 3p": {"electrons_per_atom": 2.0, "centre_eV": -4.31, "lower_mark_eV": -9.3, "upper_mark_eV": -1.1}, "Ge 4s": {"electrons_per_atom": 1.2, "centre_eV": -9.27, "lower_mark_eV": -10.7, "upper_mark_eV": -5.1}, "Ge 4p": {"electrons_per_atom": 3.1, "centre_eV": -3.34, "lower_mark_eV": -6.2, "upper_mark_eV": -1.4}}, "states_at_the_fermi_level_per_eV_per_atom": 0.29, "mean_states_per_eV_per_atom_in_ranges_from_the_fermi_level": {"−1.5 to 0 eV": 0.27, "−0.3 to 0 eV": 0.26, "0 to 0.3 eV": 0.37, "0 to 1.5 eV": 0.68}, "shares_at_the_fermi_level_percent": {"Th 6d": 30, "Al 3p": 25, "Ge 4p": 14, "Th 5f": 12, "Pt 5d": 3, "Ge 4s": 2, "the rest": 14}, "states_at_the_fermi_level_per_eV_per_atom_of_its_element": {"Th 6d": 0.68, "Th 5f": 0.28, "Pt 5d": 0.072, "Al 3p": 0.14, "Ge 4s": 0.022, "Ge 4p": 0.16}}, "structure": {"cell": {"a": 4.202, "c": 31.554}, "sites": [["Th", "3a", 0, 0, 0], ["Pt", "3b", 0, 0, 0.5], ["Al", "6c", 0, 0, 0.1889], ["Al", "6c", 0, 0, 0.4208], ["Ge", "6c", 0, 0, 0.2752]], "relaxed_in": "r²SCAN", "starting_structure": "a guess, made by putting other elements into another crystal's structure, and relaxing or resizing it with learned potentials"}, "ground_state": {"method": "r²SCAN", "program": "our DFT code", "energy_above_hull_meV_per_atom": 0, "magnetic_order": "none"}, "notes_on_the_results": {"notes": ["Within 1.5 eV of the Fermi level the density of states, per eV and atom and averaged over about 0.1 eV, is highest (1.31) at +1.45 eV. Within 1.5 eV of the Fermi level it is lowest (0.22) at −0.70 eV."]}, "run_times": {"this_property": ["Our DFT code, r²SCAN single point with density of states (8 atoms, 10×10×10 k-mesh, 18×18×18 k-mesh for the density of states): 37 s on 16 vCPUs (Intel Xeon)."]}}